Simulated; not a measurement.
{"series": "Adsorption of the compounds MCl3 on a free monolayer of MoS₂", "what_changes": "the central atom M", "about": "These values are gathered from the members' own records, and the series may have further members that aren't given here. A pair of members is compared in the methods that have both. The methods disagree on it if two put it in opposite orders, each by more than any stated margin, and it's otherwise too close to tell if one is within that margin. Signs are counted likewise. A percentage is null where the mean size is within the margin. Agreement between methods doesn't show that they're right.", "quantities": [{"quantity": "adsorption energy, in eV", "methods_and_checks": ["Plane-wave PAW DFT, with one adsorbate in a periodic slab's cell. A learned potential proposed the poses, r²SCAN+rVV10 relaxed the best, and the other functionals took its lowest structure, which they relaxed again on metals and left as it was elsewhere, so another form may be lower in them. Each value is for the lowest structure found in which the adsorbate stays whole, counted from the clean slab and the free adsorbate, and is negative for binding. A member that reacted in every start, or in effect in its lowest structure, is missing. Reactions weren't searched for and no barrier was calculated, so a member with no remark on a lower product may be only metastable too. Members can also differ in their cell, as each one's coverage shows, and unlike surfaces in their slab's thickness and in how fully they're ended."], "members": [{"member": "BCl3", "note": "0.7 per nm²; no bond to the surface; its class is unchecked against measurements", "r²SCAN+rVV10": -0.36, "rev-vdW-DF2": -0.35, "RPBE-D3": -0.38, "HSE06-D3": -0.54, "ωB97M-V": -0.44}, {"member": "AlCl3", "note": "0.7 per nm²; Al bonded to the surface's S at 2.52 Å; counted from the monomer, though its vapour can be largely dimers; its class is unchecked against measurements", "r²SCAN+rVV10": -0.75, "rev-vdW-DF2": -0.71, "RPBE-D3": -0.81, "HSE06-D3": -1.09, "ωB97M-V": -0.8}, {"member": "GaCl3", "note": "0.7 per nm²; Ga bonded to the surface's S at 2.62 Å; counted from the monomer, though its vapour can be largely dimers; its class is unchecked against measurements", "r²SCAN+rVV10": -0.66, "rev-vdW-DF2": -0.6, "RPBE-D3": -0.69, "HSE06-D3": -0.96, "ωB97M-V": -0.7}, {"member": "InCl3", "note": "0.7 per nm²; In bonded to the surface's S at 2.76 Å; counted from the monomer, though its vapour can be largely dimers; its class is unchecked against measurements", "r²SCAN+rVV10": -0.79, "rev-vdW-DF2": -0.71, "RPBE-D3": -0.81, "HSE06-D3": -1.11, "ωB97M-V": -0.83}], "agreement": {"margin": 0.05, "all methods": {"on_each_member's_sign": {"agree": 4, "disagree": 0}, "on_each_pair's_order": {"agree": 5, "disagree": 0, "too_close_to_tell": 1}}, "rev-vdW-DF2 against r²SCAN+rVV10": {"on_each_member's_sign": {"agree": 4, "disagree": 0}, "on_each_pair's_order": {"agree": 5, "disagree": 0, "too_close_to_tell": 1}, "mean_difference": 0.0475, "mean_absolute_difference_as_percent_of_the_mean_size": 7.4, "mean_absolute_difference_in_changes_between_members_as_percent_of_their_mean_size": 16.7}, "RPBE-D3 against r²SCAN+rVV10": {"on_each_member's_sign": {"agree": 4, "disagree": 0}, "on_each_pair's_order": {"agree": 5, "disagree": 0, "too_close_to_tell": 1}, "mean_difference": -0.0325, "mean_absolute_difference_as_percent_of_the_mean_size": 5.1, "mean_absolute_difference_in_changes_between_members_as_percent_of_their_mean_size": 9.4}, "HSE06-D3 against r²SCAN+rVV10": {"on_each_member's_sign": {"agree": 4, "disagree": 0}, "on_each_pair's_order": {"agree": 5, "disagree": 0, "too_close_to_tell": 1}, "mean_difference": -0.285, "mean_absolute_difference_as_percent_of_the_mean_size": 44.5, "mean_absolute_difference_in_changes_between_members_as_percent_of_their_mean_size": 36.2}, "ωB97M-V against r²SCAN+rVV10": {"on_each_member's_sign": {"agree": 4, "disagree": 0}, "on_each_pair's_order": {"agree": 5, "disagree": 0, "too_close_to_tell": 1}, "mean_difference": -0.0525, "mean_absolute_difference_as_percent_of_the_mean_size": 8.2, "mean_absolute_difference_in_changes_between_members_as_percent_of_their_mean_size": 9.4}}}]}